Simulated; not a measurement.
{"property": "local vibrational modes of a defect", "host": "zinc-blende GaAs", "formula": "GaAs", "defect": "As on a site of Ga paired with an interstitial H", "symbol": "As_Ga–H_i", "charge": "+1", "space_group_of_the_host": "F-43m", "series": ["Local modes of an interstitial H paired with another defect, in zinc-blende GaAs", "Local modes of As_Ga–H_i in zinc-blende GaAs, by charge", "Local modes of As_Ga–H_i(+1) across hosts"], "method": "Every value is calculated by DFT, and not measured, in the plane-wave PAW program VASP 6.6.1, and is in the meta-GGA r²SCAN unless it's under another method's name. The cell has 64 sites, on the lattice of r²SCAN in our DFT code, with a shifted 2×2×2 k-mesh, a cutoff of 500 eV and the PAW files As_GW, Ga_d_GW and H_GW. Its charge has a uniform background, and its forces no correction for that. Each run began with a rough one in PBEsol, from neutral atoms, whose mismatch in charge can set off a BRMIX warning there. The form and spin that it starts from were the lowest at this charge in HSE06, in a search of many sites, shapes and spins in our DFT code, on an earlier build, in which this charge is stable for some Fermi levels. That leaves out states whose carrier spreads into the host's bands. Such a search misses a lower form in about 4% of cases. r²SCAN relaxed that start, and moved the light atom (H#1) by ±0.02 Å along three axes. The other force constants began as the perfect supercell's in r²SCAN, with guessed springs for new bonds. Those that a local mode needs were then calculated, by further moves along it, until at least 95% of it lay along calculated moves. That analysis is by our own code. To compare methods, r²SCAN, the screened hybrid HSE06 and the GGAs PBEsol and RPBE were each set to relax the defect in a cell of 64 sites with one k-point, and to move it there along the highest of those modes, up to three (only the highest of a degenerate set), allowing for a small change in their shape. All keep that one lattice. Each method's own would change its values. A stretch's anharmonic levels solve Schrödinger's equation on r²SCAN's curve along that mode alone. That leaves out its coupling to bends, rotation and the neighbours' own motion, which matters most for H between two atoms or in a strong hydrogen bond. There is no dispersion term, spin–orbit coupling, temperature or zero-point expansion of the lattice.", "lab_check": "For modes of H, r²SCAN passed a check against 43 measured lines, mostly stretches, in Si, Ge, III–V and II–VI compounds and oxides. Taking the anharmonic fundamental where one is given, it was 3.3% off on average and 12% at worst, and its changes between defects in one host were 15% off, with the right sign in all 61 that were over 3%. Ten of those stretches have only a harmonic value, which was 5% too high on average. With the same anharmonic shifts, HSE06 was about 4% off (mostly too high), PBEsol 6% (mostly too low) and RPBE 3%. Over both H and heavier atoms, 45 isotope shifts were 4.6% off. Most of the measured lines were read in abstracts, reviews and tables, and no mode in a gap of the host's bands was among them.", "known_error": "No larger cell was tried in this host. In silicon, a cell of this size with this k-mesh mostly gave wavenumbers up to 3% lower than one of 216 sites, and another structure for H beside Pt or Ag. Harder PAW files at 950 eV changed 115 defects' modes by 0.5% on average and 7% at most. Moving every atom changed three defects' by at most 0.2%. A mode near a band's edge can count as local in one cell and not in another, and one can be missed if it's weakly localised, above all in a gap, or if it lies mostly on a displaced neighbour. Under 1,000 cm⁻¹ HSE06's values, which come from its forces, are now and then rough. ", "definitions": "A local mode here lies outside the perfect crystal's phonon bands (over 1% above their top, or in a gap and 2.5% clear of them), and has at least 30% of its kinetic energy on the light atoms and their neighbours. The defect's other atoms may have modes of their own, which are given apart, and only where they were calculated and lie over 2% above the bands. The point group is that of the atoms within about 3 Å of the defect, to 0.05 Å. Modes that it makes degenerate are given as one, at their mean, since the cell's shape and its k-points can split them, and can lower the point group too. Wavenumbers are harmonic unless they're called anharmonic, and are for each element's commonest isotope. Whether a mode shows in infrared absorption or Raman scattering isn't calculated. A light atom's force constants and own wavenumbers are with every other atom held, along its three principal axes, and aren't lines of a spectrum. Its quartiles are those of the wavenumbers among which its kinetic energy along that axis is shared once all atoms move. Inside the host's bands these are rough, since they rest mostly on the perfect crystal's force constants, and are no sharp lines. A small v is a vacancy.", "structure_in_r²SCAN": {"shape": "One As lies on a 4-fold site of Ga, with 4 As at 2.48 to 3.03 Å. One H lies between the sites, with 1 As at 1.53 Å. Those two atoms are 4.55 Å apart.", "point_group": "C3v", "atoms_Å": {"H#1": "0.000 0.000 0.000", "As#2": "-0.881 0.881 0.882", "As#3": "-2.628 2.628 2.632"}, "largest_force_left_eV/Å": 0.01}, "electrons_in_r²SCAN": {"net_spin_μB": 0, "least_gap_within_one_spin_at_the_k_point_eV": 1.39, "energies_of_other_net_spins_above_it_unrelaxed_with_64_sites_and_one_k_point_eV": {"2 μB": 1.52}}, "top_of_the_host's_phonon_bands_in_r²SCAN": "285 cm⁻¹, from the force constants of a perfect cell of 216 sites. Those lack the long-range field of the longest longitudinal optical waves, which may lie higher, or in a gap. Without that field a gap among the optical bands can also close, and a mode in it then isn't listed.", "local_modes": [{"r²SCAN_wavenumber_cm⁻¹": 2106, "degeneracy": 1, "lies": "638% above the host's phonon bands", "motion": "It mainly stretches As#2–H#1.", "shares_of_its_kinetic_energy": {"H#1": 0.99}, "moves_for_a_longest_of_1": {"H#1": "0.58 -0.58 -0.58"}, "changes_of_bonds_with_those_moves": {"H#1–As#2": 1.01}, "direction_of_H#1's_move": "0° from a ⟨111⟩ direction", "isotopes_in_r²SCAN": [{"change": "D in place of H at H#1", "wavenumber_cm⁻¹": 1498, "shift_cm⁻¹": -608.3, "ratio_of_H's_to_D's": 1.406}], "anharmonic_in_r²SCAN": {"fundamental_cm⁻¹": 2010, "change_from_the_harmonic_%": -4.6, "first_overtone_cm⁻¹": 3925, "fundamental_with_D_cm⁻¹": 1449, "ratio_of_H's_to_D's": 1.387, "change_in_As#2–H#1_in_Å_and_energy_in_eV": ["-0.323 1.509", "-0.161 0.280", "0.000 0.000", "0.161 0.162", "0.323 0.503", "0.484 0.891"]}, "by_method_with_64_sites_and_one_k_point_cm⁻¹": {"r²SCAN": 2083, "HSE06": 2079, "PBEsol": 1894, "RPBE": 1936}, "methods'_range_as_%_of_their_mean": 9.5}, {"r²SCAN_wavenumber_cm⁻¹": 731, "degeneracy": 2, "split_in_this_cell_into_cm⁻¹": [731, 730], "lies": "156% above the host's phonon bands", "motion": "H#1 moves across its bond to As#2: a bend, or wag.", "shares_of_its_kinetic_energy": {"H#1": 0.99}, "isotopes_in_r²SCAN": [{"change": "D in place of H at H#1", "wavenumber_cm⁻¹": 519, "shift_cm⁻¹": -211.9, "ratio_of_H's_to_D's": 1.408}], "by_method_with_64_sites_and_one_k_point_cm⁻¹": {"r²SCAN": 732, "HSE06": 726, "PBEsol": 666, "RPBE": 688}, "methods'_range_as_%_of_their_mean": 9.3}], "light_atoms_in_r²SCAN": [{"atom": "H#1", "neighbours_Å": {"As#2": 1.527}, "principal_axes": [{"axis": "-0.58 0.58 0.58", "force_constant_eV/Å²": 16.3, "own_wavenumber_cm⁻¹": 2095, "quartiles_cm⁻¹": [2110, 2110, 2110]}, {"axis": "-0.54 -0.80 0.25", "force_constant_eV/Å²": 1.97, "own_wavenumber_cm⁻¹": 729, "quartiles_cm⁻¹": [730, 730, 730]}, {"axis": "0.61 -0.17 0.78", "force_constant_eV/Å²": 1.96, "own_wavenumber_cm⁻¹": 728, "quartiles_cm⁻¹": [730, 730, 730]}], "harmonic_zero_point_energy_saved_by_D_meV": 64}], "bonds_by_method_with_64_sites_and_one_k_point_Å": {"H#1–As#2": {"r²SCAN": 1.532, "HSE06": 1.536, "PBEsol": 1.568, "RPBE": 1.56}}, "host_crystal": {"primitive_cell_Å": ["2.8340 -2.8341 0.0000", "-2.8340 0.0000 -2.8340", "2.8340 2.8341 0.0000"], "supercell_matrices": {"64 sites": [[2, 4, 2], [2, 0, 2], [2, 0, -2]]}}, "run_times": ["r²SCAN relaxation, force constants and local modes, in VASP, in the small cell, on a 2×2×2 k-mesh (65 atoms): 4,398 s on 32 vCPUs (AMD EPYC).", "r²SCAN relaxation and displacements, in VASP, in the small cell (65 atoms): 893 s on 16 vCPUs (Intel Xeon).", "HSE06 relaxation and displacements, in VASP, in the small cell (65 atoms): 1,221 s on 32 vCPUs (AMD EPYC).", "PBEsol relaxation and displacements, in VASP, in the small cell (65 atoms): 391 s on 16 vCPUs (AMD EPYC).", "RPBE relaxation and displacements, in VASP, in the small cell (65 atoms): 534 s on 16 vCPUs (Intel Xeon).", "r²SCAN single point at another spin, in VASP, in the small cell (65 atoms): 85 s on 32 vCPUs (Intel Xeon)."]}